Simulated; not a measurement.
{"series": "Ordered monolayers: R–SH → RS* + ½ H₂; bare tetragonal W₂N(001), of the β-Mo₂N type, with an N-rich top layer; 3.64 molecules per nm²", "what_changes": "the tail", "about": "These values are gathered from the members' own records, and the series may have further members that aren't given here. A pair of members is compared in the methods that have both. The methods disagree on it if two put it in opposite orders, each by more than any stated margin, and it's otherwise too close to tell if one is within that margin. Signs are counted likewise. A percentage is null where the mean size is within the margin. Agreement between methods doesn't show that they're right.", "quantities": [{"quantity": "the energy of the equation, per molecule, in eV", "methods_and_checks": ["Plane-wave PAW DFT in VASP 6.6.1, at 0 K with no vibrations. rev-vdW-DF2 relaxed the structures, and r²SCAN+rVV10, optB88-vdW and BEEF-vdW are single points on those. These calculations missed our marks against measured monolayers, as their changes of work function are off by 69 to 87%, mostly too negative, and their energies are unchecked. A second, harder search of 55 random layers found a packing over 0.1 eV lower for 3 of them, by up to 0.3 eV (16%). It moved their changes of work function, which depend strongly on the packing, by about 0.14 eV (12%) on average, and by up to 1.6 eV."], "members": [{"member": "R = butyl", "rev-vdW-DF2": -2.13, "r²SCAN+rVV10": -2.27, "optB88-vdW": -2.23, "BEEF-vdW": -1.67}, {"member": "R = phenyl", "rev-vdW-DF2": -2.03, "r²SCAN+rVV10": -2.2, "optB88-vdW": -2.16, "BEEF-vdW": -1.56}, {"member": "R = octyl", "rev-vdW-DF2": -2.43, "r²SCAN+rVV10": -2.57, "optB88-vdW": -2.67, "BEEF-vdW": -1.94}, {"member": "R = 1H,1H,2H,2H-perfluorodecyl", "rev-vdW-DF2": -2.42, "r²SCAN+rVV10": -2.74, "optB88-vdW": -2.91, "BEEF-vdW": -2.27}, {"member": "R = dodecyl", "rev-vdW-DF2": -2.73, "r²SCAN+rVV10": -2.9, "optB88-vdW": -3.14, "BEEF-vdW": -2.11}, {"member": "R = octadecyl", "rev-vdW-DF2": -3.3, "r²SCAN+rVV10": -3.46, "optB88-vdW": -3.91, "BEEF-vdW": -2.57}], "agreement": {"margin": 0.1, "all methods": {"on_each_member's_sign": {"agree": 6, "disagree": 0}, "on_each_pair's_order": {"agree": 12, "disagree": 1, "too_close_to_tell": 2}}, "r²SCAN+rVV10 against rev-vdW-DF2": {"on_each_member's_sign": {"agree": 6, "disagree": 0}, "on_each_pair's_order": {"agree": 13, "disagree": 0, "too_close_to_tell": 2}, "mean_difference": -0.183, "mean_absolute_difference_as_percent_of_the_mean_size": 7.3, "mean_absolute_difference_in_changes_between_members_as_percent_of_their_mean_size": 12.3}, "optB88-vdW against rev-vdW-DF2": {"on_each_member's_sign": {"agree": 6, "disagree": 0}, "on_each_pair's_order": {"agree": 13, "disagree": 0, "too_close_to_tell": 2}, "mean_difference": -0.33, "mean_absolute_difference_as_percent_of_the_mean_size": 13.2, "mean_absolute_difference_in_changes_between_members_as_percent_of_their_mean_size": 46.6}, "BEEF-vdW against rev-vdW-DF2": {"on_each_member's_sign": {"agree": 6, "disagree": 0}, "on_each_pair's_order": {"agree": 12, "disagree": 1, "too_close_to_tell": 2}, "mean_difference": 0.487, "mean_absolute_difference_as_percent_of_the_mean_size": 19.4, "mean_absolute_difference_in_changes_between_members_as_percent_of_their_mean_size": 41.7}}}, {"quantity": "the change of work function, in eV", "methods_and_checks": ["Plane-wave PAW DFT in VASP 6.6.1, at 0 K with no vibrations. rev-vdW-DF2 relaxed the structures, and r²SCAN+rVV10, optB88-vdW and BEEF-vdW are single points on those. These calculations missed our marks against measured monolayers, as their changes of work function are off by 69 to 87%, mostly too negative, and their energies are unchecked. A second, harder search of 55 random layers found a packing over 0.1 eV lower for 3 of them, by up to 0.3 eV (16%). It moved their changes of work function, which depend strongly on the packing, by about 0.14 eV (12%) on average, and by up to 1.6 eV."], "members": [{"member": "R = butyl", "rev-vdW-DF2": -0.51, "r²SCAN+rVV10": -0.32, "optB88-vdW": -0.46, "BEEF-vdW": -0.39}, {"member": "R = phenyl", "rev-vdW-DF2": 0.0, "r²SCAN+rVV10": 0.22, "optB88-vdW": 0.06, "BEEF-vdW": 0.15}, {"member": "R = octyl", "rev-vdW-DF2": -0.22, "r²SCAN+rVV10": -0.03, "optB88-vdW": -0.17, "BEEF-vdW": -0.11}, {"member": "R = 1H,1H,2H,2H-perfluorodecyl", "rev-vdW-DF2": 1.03, "r²SCAN+rVV10": 1.24, "optB88-vdW": 1.08, "BEEF-vdW": 1.17}, {"member": "R = dodecyl", "rev-vdW-DF2": -0.16, "r²SCAN+rVV10": 0.04, "optB88-vdW": -0.12, "BEEF-vdW": -0.05}, {"member": "R = octadecyl", "rev-vdW-DF2": -0.25, "r²SCAN+rVV10": -0.06, "optB88-vdW": -0.2, "BEEF-vdW": -0.14}], "agreement": {"margin": 0.3, "all methods": {"on_each_member's_sign": {"agree": 2, "disagree": 0, "too_close_to_tell": 4}, "on_each_pair's_order": {"agree": 7, "disagree": 0, "too_close_to_tell": 8}}, "r²SCAN+rVV10 against rev-vdW-DF2": {"on_each_member's_sign": {"agree": 2, "disagree": 0, "too_close_to_tell": 4}, "on_each_pair's_order": {"agree": 7, "disagree": 0, "too_close_to_tell": 8}, "mean_difference": 0.2, "mean_absolute_difference_as_percent_of_the_mean_size": 55.3, "mean_absolute_difference_in_changes_between_members_as_percent_of_their_mean_size": 2.6}, "optB88-vdW against rev-vdW-DF2": {"on_each_member's_sign": {"agree": 2, "disagree": 0, "too_close_to_tell": 4}, "on_each_pair's_order": {"agree": 7, "disagree": 0, "too_close_to_tell": 8}, "mean_difference": 0.05, "mean_absolute_difference_as_percent_of_the_mean_size": 13.8, "mean_absolute_difference_in_changes_between_members_as_percent_of_their_mean_size": 1.2}, "BEEF-vdW against rev-vdW-DF2": {"on_each_member's_sign": {"agree": 2, "disagree": 0, "too_close_to_tell": 4}, "on_each_pair's_order": {"agree": 7, "disagree": 0, "too_close_to_tell": 8}, "mean_difference": 0.123, "mean_absolute_difference_as_percent_of_the_mean_size": 34.1, "mean_absolute_difference_in_changes_between_members_as_percent_of_their_mean_size": 3.5}}}]}